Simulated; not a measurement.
{"formula": "YScCmSbO7", "space_group": "Imma", "property": "effective masses", "method": {"name": "r²SCAN without spin–orbit coupling or phonons, as the bare bands' conductivity masses, averaged over each edge's carriers at 300 K", "program": "The DFT code and BoltzTraP2 26.3.1"}, "notes": ["A carrier's mass is the harmonic mean over directions.", "The distance to the next band is the least at one k-point, among the states within 0.1 eV of the edge.", "The moments are held in their order, which a real crystal may have lost at 300 K. Another order, even of nearly the same energy, can halve or double a heavy mass.", "In reality an actinide's 5f bands are much changed by spin–orbit coupling and by correlation, which are left out, so the figures for any edge that is made of them are only a rough guide.", "Coordinates of k are in the reciprocal axes of the conventional cell.", "The remaining notes are on the crystal's structure and ground state.", "Nearly all the compounds of Cm from which the hull is built are copies of like elements' compounds, so a missing competing phase is likelier than usual.", "The gap in r²SCAN is typically 20 to 30% too narrow, by our tests.", "With spin–orbit coupling a gap in r²SCAN is usually too narrow, so it needn't be nearer the real one than the gap without.", "r²SCAN can choose the wrong magnetic order, or give one to a crystal that really has none."], "caution": "Some of these results are doubtful; see the notes after them.", "structure": {"cell": {"a": 7.355, "b": 7.441, "c": 10.399}, "sites": [["Y", "4c", 0.25, 0.25, 0.25], ["Sc", "4d", 0.25, 0.25, 0.75], ["Cm", "4a", 0, 0, 0], ["Sb", "4b", 0, 0, 0.5], ["O", "4e", 0, 0.25, 0.1359], ["O", "4e", 0, 0.25, 0.4305], ["O", "4e", 0, 0.25, 0.8453], ["O", "16j", 0.1974, 0.0293, 0.6263]], "relaxed_in": "r²SCAN", "starting_structure": "a guess, made by putting other elements into another crystal's structure, with its cell estimated from like compounds, by learned potentials and a fit to DFT's volumes"}, "values": {"electron_mass_mₑ": 0.56, "electron_masses_by_direction_mₑ": {"along c": 0.5, "along a": 0.58, "along b": 0.6}, "electron_density_of_states_mass_mₑ": 0.54, "effective_density_of_conduction_states_at_300_K_per_cm3": 9.9e+18, "conduction_bottom_at": "Γ", "distance_to_the_next_conduction_band_of_its_spin_eV": 0.81, "hole_mass_mₑ": 4.0, "hole_masses_by_direction_mₑ": {"along a": 1.5, "along c": 31, "along b": 39}, "hole_density_of_states_mass_mₑ": 11, "effective_density_of_valence_states_at_300_K_per_cm3": 9.7e+20, "valence_top_at": "near k = (0.44, 0.5, 0.5)", "distance_to_the_next_valence_band_of_its_spin_eV": 0.45}, "ground_state": {"method": "r²SCAN", "program": "dft", "energy_above_hull_meV_per_atom": 0, "magnetic_order": "antiferromagnetic"}, "notes_on_the_results": {"notes": ["The valence band comes within 0.02 eV of its top at the zone-boundary point k = (0.5, 0.5, 0) too."], "on_the_method": {"known_error": "We have no test on magnets or on bands as narrow as its holes', whose masses depend strongly on the functional, and whose real carriers often hop as small polarons."}}, "run_times": {"this_property": ["r²SCAN single point with band energies, 6 runs (22 atoms, 5×5×5 k-mesh, spin-polarised): from 31 s (bands at 1 k-point) to 2.4 min (bands at 320 k-points) on 16 vCPUs, summing to 8.4 min.", "BoltzTraP2, band interpolation and Boltzmann transport (22 atoms, 6 bands, 585 irreducible k-points): 7 s on 4 vCPUs (AMD EPYC).", "Together these used 2.2 vCPU-hours."]}}